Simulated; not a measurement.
{"series": "Thermal ALD from Ru(EtCp)2 and O3", "what_changes": "the film or its face", "about": "These values are gathered from the members' own records, and the series may have further members that aren't given here. A pair of members is compared in the methods that have both. The methods disagree on it if two put it in opposite orders, each by more than any stated margin, and it's otherwise too close to tell if one is within that margin. Signs are counted likewise. A percentage is null where the mean size is within the margin. Agreement between methods doesn't show that they're right.", "quantities": [{"quantity": "the lowest temperature at which the film grows, limited or not, in K", "methods_and_checks": ["Our own mean-field simulations of thermal ALD on one face of the film, every 25 °C from 50 to 650 °C, with rate constants from plane-wave DFT: rev-vdW-DF2's structures and vibrations, and each functional's single points. Doses are 10 Pa of the precursor for 2 s and 100 Pa of each co-reactant for 10 s. optB88-vdW is close kin to rev-vdW-DF2, and RPBE has no dispersion, which can give a molecule a false barrier to landing. The model has only the film's own surface and buries free carbon only where a quantity says so, so it can miss the decomposition that ends a real window. It assumes that by-products never return, so that an uphill cycle can run, that a dose of Si or B limits itself, and that just one layer of a compound film can react in a cycle, and mixes freely. It also assumes that H and a co-reactant's own species don't crowd the precursor's, though in DFT's layers they do. Many windows rest on that, so a note gives rev-vdW-DF2's value with shared crowding where it differs. Each cycle has its own list of steps, whose choice can change a carbon-bearing precursor's growth hundreds of times, and decide whether there is any. A full layer can jam, since a step's products need their whole size in it, which can give a false lack of growth. Growth can be very sensitive to those sizes: making one residue 7% smaller cut one cycle's a hundredfold, and giving fragments that differ only in H their own sizes, in place of one, moved some onsets by over 200 K, in several functionals alike. Growth counts as the film's where it's near its composition, the precursor doesn't go on depositing with its residues, and no one foreign solid stays favoured, with over one atom a nm² of its foreign elements on the face, through all the doses (in unlimited growth, the precursor's) of the last cycle, or of most of the last ones where they swing. One usually is after some dose, so a real film may be impure. Growth doesn't count as self-limited where a longer dose of the precursor, or of a co-reactant with Al or Zn, was found to raise the deposit steeply, to several layers. All four functionals put every checked deposition from a halide, a carbonyl or RuO4 too far uphill, by about half of its enthalpy's mean size, so a lack of growth, or etching, may be false even where they agree. This model missed our pass mark against published processes (70% of each outcome right, and temperatures within 50 K, better than guessing their median and 75% in order). So did an earlier version, whose cases guided its changes. It ran at its own doses, on flat faces, and is fitted to no case, but wasn't built blind to any. Growth counted, self-limited or not, at any temperature that the paper tried, unless one foreign solid stayed favoured. The figures are rev-vdW-DF2's. Its new cases are too few for a pass. Of 6 processes that grew the metal, it grew it in 3, but all of those are just old cases with one more dose. In 6 that grew an oxide or a nitride, it grew no metal, but nothing else either. For 7 precursors, its temperatures of decomposition were a mean 219 K from the published ones (42% of the absolute temperature; +162 K with its sign), or 120 K (23%; +40 K) if their carbon can become graphite, against 85 K for guessing their median. Many of the published ones are only upper bounds, and one is disputed. On the old cases, which are no test of the changes, it grew the metal in 19 of the 24 that did (RPBE in 4, and rev-vdW-DF2 in 2 if every adsorbate crowds every other), and wrongly in 3 of the 11 that didn't. It was off by 78 K (16%; +58 K) in 18 lowest reported temperatures of growth, against 47 K for guessing, and by 267 K (50%; +255 K) in 8 of decomposition, or 126 K (24%; +37 K) with graphite, against 86 K. Temperatures outside 50 to 650 °C count as those ends, and without graphite 9 of the 15 precursors didn't decompose below 650 °C. Most of the processes that grew the metal burn the ligands of Ru, Rh or Ir, and none confirms the model's growth from a chloride, or of a silicide or an aluminide. The model also missed our pass mark on published processes for Co, Cu, Ni, Pt, W and four nitrides, with no silicide or aluminide among them. They were listed beforehand, but the model was then changed after runs on closely related cycles, and a few weren't calculated. In rev-vdW-DF2 it grew the metal in 13 of 15 that did (7 if every adsorbate crowds every other, and 4 in RPBE), though two of those were only a Cu precursor's own decomposition. The count stayed at 13 until more of nitrogen's steps were added, which made it 14, but that came after these results had been seen, so the gain is no test. It grew the metal in just 2 of 12 more that had been set aside as poorer tests. It grew a conducting nitride in 2 of 10 that did, and only from 450 °C. Of 28 that gave an oxide, another nitride or nothing, it wrongly grew the conductor in 11 (4 with that crowding), and nothing in 14. With O₂ or O₃ as the only co-reactant, all 12 processes of Co, Cu, Ni and W really gave oxides, but it gave the metal in 7. It was off by a mean 122 K (23% of the absolute temperature; +89 K with its sign) in 11 lowest reported temperatures of growth, most of all on the nitrides, against 79 K for guessing their median. In 11 temperatures of decomposition, many only bounds and none on Cu or Ni, it was off by 264 K (51%; +264 K), or 135 K (26%; +84 K) with graphite, against 66 K. Those figures count as 650 °C the 2 that didn't grow below that, and the 7 that didn't decompose (1 with graphite)."], "members": [{"member": "Ru(0001)", "note": "None up to 923 K in RPBE. With shared crowding, none. The cycles already deposit from 523 K in rev-vdW-DF2 (solid RuO2), 548 K in r²SCAN+rVV10 (solid RuO2) and 548 K in optB88-vdW (solid RuO2), and only the favouring of that solid keeps this from counting. How much of it would form wasn't calculated. At 350 °C rev-vdW-DF2 favours solid C after Ru(EtCp)2, by 0.61 eV an atom; and RuO2 after O3, by 0.77 eV an atom. The model keeps such atoms on top, for another dose to remove, so a real film may be less pure, or that solid. The precursor's carbon has no sink in the model's main runs, so any that stays shuts the face, and limits the growth by assumption. A lack of deposition by the precursor alone, or a window's upper end, is therefore no sign that it's stable. In the other limit, if its carbon can also become graphite with no barrier, which may be too easy, the precursor alone first goes on depositing at 250 °C in rev-vdW-DF2. Only bare C atoms and chains become graphite, so any other fragments can jam the face, and delay that by over 100 K. Up to 400 °C the film is etched as RuO4 in only some functionals (350 to 400 °C in RPBE), so that may be their error.", "rev-vdW-DF2": 573.0, "r²SCAN+rVV10": 623.0, "optB88-vdW": 598.0}, {"member": "Ru(10-11)", "note": "None up to 923 K in RPBE. With shared crowding, none. At 300 °C rev-vdW-DF2 favours solid C after Ru(EtCp)2, by 0.45 eV an atom; and RuO2 after O3, by 0.71 eV an atom. The model keeps such atoms on top, for another dose to remove, so a real film may be less pure, or that solid. The precursor's carbon has no sink in the model's main runs, so any that stays shuts the face, and limits the growth by assumption. A lack of deposition by the precursor alone, or a window's upper end, is therefore no sign that it's stable. In the other limit, if its carbon can also become graphite with no barrier, which may be too easy, the precursor alone first goes on depositing at 325 °C in rev-vdW-DF2. Only bare C atoms and chains become graphite, so any other fragments can jam the face, and delay that by over 100 K. RuO3 leaves as fast as its vapour pressure in the model allows at 650 °C in r²SCAN+rVV10. That rate is an upper bound, and the pressure can be several powers of ten off, so any etching, onset or end of growth there is unsure. Up to 400 °C the film is etched as RuO4 in only some functionals (325 to 400 °C in RPBE), so that may be their error. Near or below the simulated amounts of O*, DFT's layers rebuild the face or react, so their saturation is unsure, and a real face may go on reacting.", "rev-vdW-DF2": 473.0, "r²SCAN+rVV10": 498.0, "optB88-vdW": 473.0}, {"member": "Ru(10-15)", "note": "None up to 923 K in RPBE. With shared crowding, none. At 300 °C rev-vdW-DF2 favours solid RuO2 after O3, by 0.68 eV an atom. The model keeps such atoms on top, for another dose to remove, so a real film may be less pure, or that solid. In the model all sites are alike, and each fragment and top has the best place that was found, so on this face every site can act as the step's edge, and the terraces have no paths of their own. As the precursor lands, a ligand already lets go of much of its hold on the metal, so its binding includes that, and its first barriers aren't those of the whole molecule. Whether a search finds such a form is partly chance, and can make similar precursors' binding differ by over 2 eV. The precursor's carbon has no sink in the model's main runs, so any that stays shuts the face, and limits the growth by assumption. A lack of deposition by the precursor alone, or a window's upper end, is therefore no sign that it's stable. In the other limit, if its carbon can also become graphite with no barrier, which may be too easy, the precursor alone first goes on depositing at 300 °C in rev-vdW-DF2. Only bare C atoms and chains become graphite, so any other fragments can jam the face, and delay that by over 100 K. RuO2 or RuO3 leaves as fast as its vapour pressure in the model allows at 550 to 650 °C in rev-vdW-DF2; 600 to 650 °C in r²SCAN+rVV10; 525 to 650 °C in optB88-vdW; 400 to 600 °C in RPBE. That rate is an upper bound, and the pressure can be several powers of ten off, so any etching, onset or end of growth there is unsure. Up to 400 °C the film is etched as RuO4 in only some functionals (200 to 400 °C in RPBE), so that may be their error. Near or below the simulated amounts of O*, DFT's layers rebuild the face or react, so their saturation is unsure, and a real face may go on reacting.", "rev-vdW-DF2": 448.0, "r²SCAN+rVV10": 473.0, "optB88-vdW": 473.0}], "agreement": {"margin": 25.0, "all methods": {"on_each_member's_sign": {"agree": 3, "disagree": 0}, "on_each_pair's_order": {"agree": 2, "disagree": 0, "too_close_to_tell": 1}}, "r²SCAN+rVV10 against rev-vdW-DF2": {"on_each_member's_sign": {"agree": 3, "disagree": 0}, "on_each_pair's_order": {"agree": 2, "disagree": 0, "too_close_to_tell": 1}, "mean_difference": 33.3, "mean_absolute_difference_as_percent_of_the_mean_size": 6.7, "mean_absolute_difference_in_changes_between_members_as_percent_of_their_mean_size": 20.0}, "optB88-vdW against rev-vdW-DF2": {"on_each_member's_sign": {"agree": 3, "disagree": 0}, "on_each_pair's_order": {"agree": 2, "disagree": 0, "too_close_to_tell": 1}, "mean_difference": 16.7, "mean_absolute_difference_as_percent_of_the_mean_size": 3.3, "mean_absolute_difference_in_changes_between_members_as_percent_of_their_mean_size": 20.0}}}, {"quantity": "the lowest temperature at which one dose of the precursor by itself leaves a C atom a nm² in broken ligands, in K", "methods_and_checks": ["Our own mean-field simulations of thermal ALD on one face of the film, every 25 °C from 50 to 650 °C, with rate constants from plane-wave DFT: rev-vdW-DF2's structures and vibrations, and each functional's single points. Doses are 10 Pa of the precursor for 2 s and 100 Pa of each co-reactant for 10 s. optB88-vdW is close kin to rev-vdW-DF2, and RPBE has no dispersion, which can give a molecule a false barrier to landing. The model has only the film's own surface and buries free carbon only where a quantity says so, so it can miss the decomposition that ends a real window. It assumes that by-products never return, so that an uphill cycle can run, that a dose of Si or B limits itself, and that just one layer of a compound film can react in a cycle, and mixes freely. It also assumes that H and a co-reactant's own species don't crowd the precursor's, though in DFT's layers they do. Many windows rest on that, so a note gives rev-vdW-DF2's value with shared crowding where it differs. Each cycle has its own list of steps, whose choice can change a carbon-bearing precursor's growth hundreds of times, and decide whether there is any. A full layer can jam, since a step's products need their whole size in it, which can give a false lack of growth. Growth can be very sensitive to those sizes: making one residue 7% smaller cut one cycle's a hundredfold, and giving fragments that differ only in H their own sizes, in place of one, moved some onsets by over 200 K, in several functionals alike. Growth counts as the film's where it's near its composition, the precursor doesn't go on depositing with its residues, and no one foreign solid stays favoured, with over one atom a nm² of its foreign elements on the face, through all the doses (in unlimited growth, the precursor's) of the last cycle, or of most of the last ones where they swing. One usually is after some dose, so a real film may be impure. Growth doesn't count as self-limited where a longer dose of the precursor, or of a co-reactant with Al or Zn, was found to raise the deposit steeply, to several layers. All four functionals put every checked deposition from a halide, a carbonyl or RuO4 too far uphill, by about half of its enthalpy's mean size, so a lack of growth, or etching, may be false even where they agree. This model missed our pass mark against published processes (70% of each outcome right, and temperatures within 50 K, better than guessing their median and 75% in order). So did an earlier version, whose cases guided its changes. It ran at its own doses, on flat faces, and is fitted to no case, but wasn't built blind to any. Growth counted, self-limited or not, at any temperature that the paper tried, unless one foreign solid stayed favoured. The figures are rev-vdW-DF2's. Its new cases are too few for a pass. Of 6 processes that grew the metal, it grew it in 3, but all of those are just old cases with one more dose. In 6 that grew an oxide or a nitride, it grew no metal, but nothing else either. For 7 precursors, its temperatures of decomposition were a mean 219 K from the published ones (42% of the absolute temperature; +162 K with its sign), or 120 K (23%; +40 K) if their carbon can become graphite, against 85 K for guessing their median. Many of the published ones are only upper bounds, and one is disputed. On the old cases, which are no test of the changes, it grew the metal in 19 of the 24 that did (RPBE in 4, and rev-vdW-DF2 in 2 if every adsorbate crowds every other), and wrongly in 3 of the 11 that didn't. It was off by 78 K (16%; +58 K) in 18 lowest reported temperatures of growth, against 47 K for guessing, and by 267 K (50%; +255 K) in 8 of decomposition, or 126 K (24%; +37 K) with graphite, against 86 K. Temperatures outside 50 to 650 °C count as those ends, and without graphite 9 of the 15 precursors didn't decompose below 650 °C. Most of the processes that grew the metal burn the ligands of Ru, Rh or Ir, and none confirms the model's growth from a chloride, or of a silicide or an aluminide. The model also missed our pass mark on published processes for Co, Cu, Ni, Pt, W and four nitrides, with no silicide or aluminide among them. They were listed beforehand, but the model was then changed after runs on closely related cycles, and a few weren't calculated. In rev-vdW-DF2 it grew the metal in 13 of 15 that did (7 if every adsorbate crowds every other, and 4 in RPBE), though two of those were only a Cu precursor's own decomposition. The count stayed at 13 until more of nitrogen's steps were added, which made it 14, but that came after these results had been seen, so the gain is no test. It grew the metal in just 2 of 12 more that had been set aside as poorer tests. It grew a conducting nitride in 2 of 10 that did, and only from 450 °C. Of 28 that gave an oxide, another nitride or nothing, it wrongly grew the conductor in 11 (4 with that crowding), and nothing in 14. With O₂ or O₃ as the only co-reactant, all 12 processes of Co, Cu, Ni and W really gave oxides, but it gave the metal in 7. It was off by a mean 122 K (23% of the absolute temperature; +89 K with its sign) in 11 lowest reported temperatures of growth, most of all on the nitrides, against 79 K for guessing their median. In 11 temperatures of decomposition, many only bounds and none on Cu or Ni, it was off by 264 K (51%; +264 K), or 135 K (26%; +84 K) with graphite, against 66 K. Those figures count as 650 °C the 2 that didn't grow below that, and the 7 that didn't decompose (1 with graphite)."], "members": [{"member": "Ru(0001)", "note": "None up to 923 K in RPBE. Perhaps lower in rev-vdW-DF2, r²SCAN+rVV10 and optB88-vdW. The precursor's carbon has no sink in the model's main runs, so any that stays shuts the face, and limits the growth by assumption. A lack of deposition by the precursor alone, or a window's upper end, is therefore no sign that it's stable. In the other limit, if its carbon can also become graphite with no barrier, which may be too easy, the precursor alone first goes on depositing at 250 °C in rev-vdW-DF2. Only bare C atoms and chains become graphite, so any other fragments can jam the face, and delay that by over 100 K.", "rev-vdW-DF2": 323.0, "r²SCAN+rVV10": 323.0, "optB88-vdW": 323.0}, {"member": "Ru(10-11)", "note": "None up to 923 K in RPBE. Perhaps lower in rev-vdW-DF2, r²SCAN+rVV10 and optB88-vdW. The precursor's carbon has no sink in the model's main runs, so any that stays shuts the face, and limits the growth by assumption. A lack of deposition by the precursor alone, or a window's upper end, is therefore no sign that it's stable. In the other limit, if its carbon can also become graphite with no barrier, which may be too easy, the precursor alone first goes on depositing at 325 °C in rev-vdW-DF2. Only bare C atoms and chains become graphite, so any other fragments can jam the face, and delay that by over 100 K.", "rev-vdW-DF2": 323.0, "r²SCAN+rVV10": 323.0, "optB88-vdW": 323.0}, {"member": "Ru(10-15)", "note": "Perhaps lower in rev-vdW-DF2, r²SCAN+rVV10 and optB88-vdW. In the model all sites are alike, and each fragment and top has the best place that was found, so on this face every site can act as the step's edge, and the terraces have no paths of their own. As the precursor lands, a ligand already lets go of much of its hold on the metal, so its binding includes that, and its first barriers aren't those of the whole molecule. Whether a search finds such a form is partly chance, and can make similar precursors' binding differ by over 2 eV. The precursor's carbon has no sink in the model's main runs, so any that stays shuts the face, and limits the growth by assumption. A lack of deposition by the precursor alone, or a window's upper end, is therefore no sign that it's stable. In the other limit, if its carbon can also become graphite with no barrier, which may be too easy, the precursor alone first goes on depositing at 300 °C in rev-vdW-DF2. Only bare C atoms and chains become graphite, so any other fragments can jam the face, and delay that by over 100 K.", "rev-vdW-DF2": 323.0, "r²SCAN+rVV10": 323.0, "optB88-vdW": 323.0, "RPBE": 548.0}], "agreement": {"margin": 25.0, "all methods but RPBE": {"on_each_member's_sign": {"agree": 3, "disagree": 0}, "on_each_pair's_order": {"agree": 0, "disagree": 0, "too_close_to_tell": 3}}, "all methods": {"on_each_member's_sign": {"agree": 3, "disagree": 0}, "on_each_pair's_order": {"agree": 0, "disagree": 0, "too_close_to_tell": 3}}, "r²SCAN+rVV10 against rev-vdW-DF2": {"on_each_member's_sign": {"agree": 3, "disagree": 0}, "on_each_pair's_order": {"agree": 0, "disagree": 0, "too_close_to_tell": 3}, "mean_difference": 0.0, "mean_absolute_difference_as_percent_of_the_mean_size": 0.0, "mean_absolute_difference_in_changes_between_members_as_percent_of_their_mean_size": null}, "optB88-vdW against rev-vdW-DF2": {"on_each_member's_sign": {"agree": 3, "disagree": 0}, "on_each_pair's_order": {"agree": 0, "disagree": 0, "too_close_to_tell": 3}, "mean_difference": 0.0, "mean_absolute_difference_as_percent_of_the_mean_size": 0.0, "mean_absolute_difference_in_changes_between_members_as_percent_of_their_mean_size": null}}}, {"quantity": "the lowest temperature at which the precursor by itself goes on depositing if its carbon can also become graphite with no barrier, in K", "methods_and_checks": ["Our own mean-field simulations of thermal ALD on one face of the film, every 25 °C from 50 to 650 °C, with rate constants from plane-wave DFT: rev-vdW-DF2's structures and vibrations, and each functional's single points. Doses are 10 Pa of the precursor for 2 s and 100 Pa of each co-reactant for 10 s. optB88-vdW is close kin to rev-vdW-DF2, and RPBE has no dispersion, which can give a molecule a false barrier to landing. The model has only the film's own surface and buries free carbon only where a quantity says so, so it can miss the decomposition that ends a real window. It assumes that by-products never return, so that an uphill cycle can run, that a dose of Si or B limits itself, and that just one layer of a compound film can react in a cycle, and mixes freely. It also assumes that H and a co-reactant's own species don't crowd the precursor's, though in DFT's layers they do. Many windows rest on that, so a note gives rev-vdW-DF2's value with shared crowding where it differs. Each cycle has its own list of steps, whose choice can change a carbon-bearing precursor's growth hundreds of times, and decide whether there is any. A full layer can jam, since a step's products need their whole size in it, which can give a false lack of growth. Growth can be very sensitive to those sizes: making one residue 7% smaller cut one cycle's a hundredfold, and giving fragments that differ only in H their own sizes, in place of one, moved some onsets by over 200 K, in several functionals alike. Growth counts as the film's where it's near its composition, the precursor doesn't go on depositing with its residues, and no one foreign solid stays favoured, with over one atom a nm² of its foreign elements on the face, through all the doses (in unlimited growth, the precursor's) of the last cycle, or of most of the last ones where they swing. One usually is after some dose, so a real film may be impure. Growth doesn't count as self-limited where a longer dose of the precursor, or of a co-reactant with Al or Zn, was found to raise the deposit steeply, to several layers. All four functionals put every checked deposition from a halide, a carbonyl or RuO4 too far uphill, by about half of its enthalpy's mean size, so a lack of growth, or etching, may be false even where they agree. This model missed our pass mark against published processes (70% of each outcome right, and temperatures within 50 K, better than guessing their median and 75% in order). So did an earlier version, whose cases guided its changes. It ran at its own doses, on flat faces, and is fitted to no case, but wasn't built blind to any. Growth counted, self-limited or not, at any temperature that the paper tried, unless one foreign solid stayed favoured. The figures are rev-vdW-DF2's. Its new cases are too few for a pass. Of 6 processes that grew the metal, it grew it in 3, but all of those are just old cases with one more dose. In 6 that grew an oxide or a nitride, it grew no metal, but nothing else either. For 7 precursors, its temperatures of decomposition were a mean 219 K from the published ones (42% of the absolute temperature; +162 K with its sign), or 120 K (23%; +40 K) if their carbon can become graphite, against 85 K for guessing their median. Many of the published ones are only upper bounds, and one is disputed. On the old cases, which are no test of the changes, it grew the metal in 19 of the 24 that did (RPBE in 4, and rev-vdW-DF2 in 2 if every adsorbate crowds every other), and wrongly in 3 of the 11 that didn't. It was off by 78 K (16%; +58 K) in 18 lowest reported temperatures of growth, against 47 K for guessing, and by 267 K (50%; +255 K) in 8 of decomposition, or 126 K (24%; +37 K) with graphite, against 86 K. Temperatures outside 50 to 650 °C count as those ends, and without graphite 9 of the 15 precursors didn't decompose below 650 °C. Most of the processes that grew the metal burn the ligands of Ru, Rh or Ir, and none confirms the model's growth from a chloride, or of a silicide or an aluminide. The model also missed our pass mark on published processes for Co, Cu, Ni, Pt, W and four nitrides, with no silicide or aluminide among them. They were listed beforehand, but the model was then changed after runs on closely related cycles, and a few weren't calculated. In rev-vdW-DF2 it grew the metal in 13 of 15 that did (7 if every adsorbate crowds every other, and 4 in RPBE), though two of those were only a Cu precursor's own decomposition. The count stayed at 13 until more of nitrogen's steps were added, which made it 14, but that came after these results had been seen, so the gain is no test. It grew the metal in just 2 of 12 more that had been set aside as poorer tests. It grew a conducting nitride in 2 of 10 that did, and only from 450 °C. Of 28 that gave an oxide, another nitride or nothing, it wrongly grew the conductor in 11 (4 with that crowding), and nothing in 14. With O₂ or O₃ as the only co-reactant, all 12 processes of Co, Cu, Ni and W really gave oxides, but it gave the metal in 7. It was off by a mean 122 K (23% of the absolute temperature; +89 K with its sign) in 11 lowest reported temperatures of growth, most of all on the nitrides, against 79 K for guessing their median. In 11 temperatures of decomposition, many only bounds and none on Cu or Ni, it was off by 264 K (51%; +264 K), or 135 K (26%; +84 K) with graphite, against 66 K. Those figures count as 650 °C the 2 that didn't grow below that, and the 7 that didn't decompose (1 with graphite)."], "members": [{"member": "Ru(0001)", "note": "No temperature can be given in RPBE. With shared crowding, 548 K. The precursor's carbon has no sink in the model's main runs, so any that stays shuts the face, and limits the growth by assumption. A lack of deposition by the precursor alone, or a window's upper end, is therefore no sign that it's stable. In the other limit, if its carbon can also become graphite with no barrier, which may be too easy, the precursor alone first goes on depositing at 250 °C in rev-vdW-DF2. Only bare C atoms and chains become graphite, so any other fragments can jam the face, and delay that by over 100 K.", "rev-vdW-DF2": 523.0, "r²SCAN+rVV10": 523.0, "optB88-vdW": 523.0}, {"member": "Ru(10-11)", "note": "No temperature can be given in RPBE. The precursor's carbon has no sink in the model's main runs, so any that stays shuts the face, and limits the growth by assumption. A lack of deposition by the precursor alone, or a window's upper end, is therefore no sign that it's stable. In the other limit, if its carbon can also become graphite with no barrier, which may be too easy, the precursor alone first goes on depositing at 325 °C in rev-vdW-DF2. Only bare C atoms and chains become graphite, so any other fragments can jam the face, and delay that by over 100 K.", "rev-vdW-DF2": 598.0, "r²SCAN+rVV10": 623.0, "optB88-vdW": 573.0}, {"member": "Ru(10-15)", "note": "In the model all sites are alike, and each fragment and top has the best place that was found, so on this face every site can act as the step's edge, and the terraces have no paths of their own. As the precursor lands, a ligand already lets go of much of its hold on the metal, so its binding includes that, and its first barriers aren't those of the whole molecule. Whether a search finds such a form is partly chance, and can make similar precursors' binding differ by over 2 eV. The precursor's carbon has no sink in the model's main runs, so any that stays shuts the face, and limits the growth by assumption. A lack of deposition by the precursor alone, or a window's upper end, is therefore no sign that it's stable. In the other limit, if its carbon can also become graphite with no barrier, which may be too easy, the precursor alone first goes on depositing at 300 °C in rev-vdW-DF2. Only bare C atoms and chains become graphite, so any other fragments can jam the face, and delay that by over 100 K.", "rev-vdW-DF2": 573.0, "r²SCAN+rVV10": 623.0, "optB88-vdW": 573.0, "RPBE": 773.0}], "agreement": {"margin": 25.0, "all methods but RPBE": {"on_each_member's_sign": {"agree": 3, "disagree": 0}, "on_each_pair's_order": {"agree": 2, "disagree": 0, "too_close_to_tell": 1}}, "all methods": {"on_each_member's_sign": {"agree": 3, "disagree": 0}, "on_each_pair's_order": {"agree": 2, "disagree": 0, "too_close_to_tell": 1}}, "r²SCAN+rVV10 against rev-vdW-DF2": {"on_each_member's_sign": {"agree": 3, "disagree": 0}, "on_each_pair's_order": {"agree": 2, "disagree": 0, "too_close_to_tell": 1}, "mean_difference": 25.0, "mean_absolute_difference_as_percent_of_the_mean_size": 4.4, "mean_absolute_difference_in_changes_between_members_as_percent_of_their_mean_size": 66.7}, "optB88-vdW against rev-vdW-DF2": {"on_each_member's_sign": {"agree": 3, "disagree": 0}, "on_each_pair's_order": {"agree": 2, "disagree": 0, "too_close_to_tell": 1}, "mean_difference": -8.33, "mean_absolute_difference_as_percent_of_the_mean_size": 1.5, "mean_absolute_difference_in_changes_between_members_as_percent_of_their_mean_size": 33.3}}}, {"quantity": "the width of the film's window of self-limited growth up to 400 °C, in K (25 for each temperature in it)", "methods_and_checks": ["Our own mean-field simulations of thermal ALD on one face of the film, every 25 °C from 50 to 650 °C, with rate constants from plane-wave DFT: rev-vdW-DF2's structures and vibrations, and each functional's single points. Doses are 10 Pa of the precursor for 2 s and 100 Pa of each co-reactant for 10 s. optB88-vdW is close kin to rev-vdW-DF2, and RPBE has no dispersion, which can give a molecule a false barrier to landing. The model has only the film's own surface and buries free carbon only where a quantity says so, so it can miss the decomposition that ends a real window. It assumes that by-products never return, so that an uphill cycle can run, that a dose of Si or B limits itself, and that just one layer of a compound film can react in a cycle, and mixes freely. It also assumes that H and a co-reactant's own species don't crowd the precursor's, though in DFT's layers they do. Many windows rest on that, so a note gives rev-vdW-DF2's value with shared crowding where it differs. Each cycle has its own list of steps, whose choice can change a carbon-bearing precursor's growth hundreds of times, and decide whether there is any. A full layer can jam, since a step's products need their whole size in it, which can give a false lack of growth. Growth can be very sensitive to those sizes: making one residue 7% smaller cut one cycle's a hundredfold, and giving fragments that differ only in H their own sizes, in place of one, moved some onsets by over 200 K, in several functionals alike. Growth counts as the film's where it's near its composition, the precursor doesn't go on depositing with its residues, and no one foreign solid stays favoured, with over one atom a nm² of its foreign elements on the face, through all the doses (in unlimited growth, the precursor's) of the last cycle, or of most of the last ones where they swing. One usually is after some dose, so a real film may be impure. Growth doesn't count as self-limited where a longer dose of the precursor, or of a co-reactant with Al or Zn, was found to raise the deposit steeply, to several layers. All four functionals put every checked deposition from a halide, a carbonyl or RuO4 too far uphill, by about half of its enthalpy's mean size, so a lack of growth, or etching, may be false even where they agree. This model missed our pass mark against published processes (70% of each outcome right, and temperatures within 50 K, better than guessing their median and 75% in order). So did an earlier version, whose cases guided its changes. It ran at its own doses, on flat faces, and is fitted to no case, but wasn't built blind to any. Growth counted, self-limited or not, at any temperature that the paper tried, unless one foreign solid stayed favoured. The figures are rev-vdW-DF2's. Its new cases are too few for a pass. Of 6 processes that grew the metal, it grew it in 3, but all of those are just old cases with one more dose. In 6 that grew an oxide or a nitride, it grew no metal, but nothing else either. For 7 precursors, its temperatures of decomposition were a mean 219 K from the published ones (42% of the absolute temperature; +162 K with its sign), or 120 K (23%; +40 K) if their carbon can become graphite, against 85 K for guessing their median. Many of the published ones are only upper bounds, and one is disputed. On the old cases, which are no test of the changes, it grew the metal in 19 of the 24 that did (RPBE in 4, and rev-vdW-DF2 in 2 if every adsorbate crowds every other), and wrongly in 3 of the 11 that didn't. It was off by 78 K (16%; +58 K) in 18 lowest reported temperatures of growth, against 47 K for guessing, and by 267 K (50%; +255 K) in 8 of decomposition, or 126 K (24%; +37 K) with graphite, against 86 K. Temperatures outside 50 to 650 °C count as those ends, and without graphite 9 of the 15 precursors didn't decompose below 650 °C. Most of the processes that grew the metal burn the ligands of Ru, Rh or Ir, and none confirms the model's growth from a chloride, or of a silicide or an aluminide. The model also missed our pass mark on published processes for Co, Cu, Ni, Pt, W and four nitrides, with no silicide or aluminide among them. They were listed beforehand, but the model was then changed after runs on closely related cycles, and a few weren't calculated. In rev-vdW-DF2 it grew the metal in 13 of 15 that did (7 if every adsorbate crowds every other, and 4 in RPBE), though two of those were only a Cu precursor's own decomposition. The count stayed at 13 until more of nitrogen's steps were added, which made it 14, but that came after these results had been seen, so the gain is no test. It grew the metal in just 2 of 12 more that had been set aside as poorer tests. It grew a conducting nitride in 2 of 10 that did, and only from 450 °C. Of 28 that gave an oxide, another nitride or nothing, it wrongly grew the conductor in 11 (4 with that crowding), and nothing in 14. With O₂ or O₃ as the only co-reactant, all 12 processes of Co, Cu, Ni and W really gave oxides, but it gave the metal in 7. It was off by a mean 122 K (23% of the absolute temperature; +89 K with its sign) in 11 lowest reported temperatures of growth, most of all on the nitrides, against 79 K for guessing their median. In 11 temperatures of decomposition, many only bounds and none on Cu or Ni, it was off by 264 K (51%; +264 K), or 135 K (26%; +84 K) with graphite, against 66 K. Those figures count as 650 °C the 2 that didn't grow below that, and the 7 that didn't decompose (1 with graphite)."], "members": [{"member": "Ru(0001)", "note": "With shared crowding, 0 K. The precursor's own deposition leaves 0 K of rev-vdW-DF2's window if its carbon can also become graphite with no barrier. At 350 °C rev-vdW-DF2 favours solid C after Ru(EtCp)2, by 0.61 eV an atom; and RuO2 after O3, by 0.77 eV an atom. The model keeps such atoms on top, for another dose to remove, so a real film may be less pure, or that solid. The precursor's carbon has no sink in the model's main runs, so any that stays shuts the face, and limits the growth by assumption. A lack of deposition by the precursor alone, or a window's upper end, is therefore no sign that it's stable. In the other limit, if its carbon can also become graphite with no barrier, which may be too easy, the precursor alone first goes on depositing at 250 °C in rev-vdW-DF2. Only bare C atoms and chains become graphite, so any other fragments can jam the face, and delay that by over 100 K. Up to 400 °C the film is etched as RuO4 in only some functionals (350 to 400 °C in RPBE), so that may be their error.", "rev-vdW-DF2": 125.0, "r²SCAN+rVV10": 75.0, "optB88-vdW": 100.0, "RPBE": 0.0}, {"member": "Ru(10-11)", "note": "With shared crowding, 0 K. The precursor's own deposition leaves 125 K of rev-vdW-DF2's window if its carbon can also become graphite with no barrier. At 300 °C rev-vdW-DF2 favours solid C after Ru(EtCp)2, by 0.45 eV an atom; and RuO2 after O3, by 0.71 eV an atom. The model keeps such atoms on top, for another dose to remove, so a real film may be less pure, or that solid. The precursor's carbon has no sink in the model's main runs, so any that stays shuts the face, and limits the growth by assumption. A lack of deposition by the precursor alone, or a window's upper end, is therefore no sign that it's stable. In the other limit, if its carbon can also become graphite with no barrier, which may be too easy, the precursor alone first goes on depositing at 325 °C in rev-vdW-DF2. Only bare C atoms and chains become graphite, so any other fragments can jam the face, and delay that by over 100 K. RuO3 leaves as fast as its vapour pressure in the model allows at 650 °C in r²SCAN+rVV10. That rate is an upper bound, and the pressure can be several powers of ten off, so any etching, onset or end of growth there is unsure. Up to 400 °C the film is etched as RuO4 in only some functionals (325 to 400 °C in RPBE), so that may be their error. Near or below the simulated amounts of O*, DFT's layers rebuild the face or react, so their saturation is unsure, and a real face may go on reacting.", "rev-vdW-DF2": 225.0, "r²SCAN+rVV10": 200.0, "optB88-vdW": 225.0, "RPBE": 0.0}, {"member": "Ru(10-15)", "note": "With shared crowding, 0 K. The precursor's own deposition leaves 125 K of rev-vdW-DF2's window if its carbon can also become graphite with no barrier. At 300 °C rev-vdW-DF2 favours solid RuO2 after O3, by 0.68 eV an atom. The model keeps such atoms on top, for another dose to remove, so a real film may be less pure, or that solid. In the model all sites are alike, and each fragment and top has the best place that was found, so on this face every site can act as the step's edge, and the terraces have no paths of their own. As the precursor lands, a ligand already lets go of much of its hold on the metal, so its binding includes that, and its first barriers aren't those of the whole molecule. Whether a search finds such a form is partly chance, and can make similar precursors' binding differ by over 2 eV. The precursor's carbon has no sink in the model's main runs, so any that stays shuts the face, and limits the growth by assumption. A lack of deposition by the precursor alone, or a window's upper end, is therefore no sign that it's stable. In the other limit, if its carbon can also become graphite with no barrier, which may be too easy, the precursor alone first goes on depositing at 300 °C in rev-vdW-DF2. Only bare C atoms and chains become graphite, so any other fragments can jam the face, and delay that by over 100 K. RuO2 or RuO3 leaves as fast as its vapour pressure in the model allows at 550 to 650 °C in rev-vdW-DF2; 600 to 650 °C in r²SCAN+rVV10; 525 to 650 °C in optB88-vdW; 400 to 600 °C in RPBE. That rate is an upper bound, and the pressure can be several powers of ten off, so any etching, onset or end of growth there is unsure. Up to 400 °C the film is etched as RuO4 in only some functionals (200 to 400 °C in RPBE), so that may be their error. Near or below the simulated amounts of O*, DFT's layers rebuild the face or react, so their saturation is unsure, and a real face may go on reacting.", "rev-vdW-DF2": 250.0, "r²SCAN+rVV10": 225.0, "optB88-vdW": 225.0, "RPBE": 0.0}], "agreement": {"margin": 25.0, "all methods but RPBE": {"on_each_member's_sign": {"agree": 3, "disagree": 0}, "on_each_pair's_order": {"agree": 2, "disagree": 0, "too_close_to_tell": 1}}, "all methods": {"on_each_member's_sign": {"agree": 0, "disagree": 0, "too_close_to_tell": 3}, "on_each_pair's_order": {"agree": 0, "disagree": 0, "too_close_to_tell": 3}}, "r²SCAN+rVV10 against rev-vdW-DF2": {"on_each_member's_sign": {"agree": 3, "disagree": 0}, "on_each_pair's_order": {"agree": 2, "disagree": 0, "too_close_to_tell": 1}, "mean_difference": -33.3, "mean_absolute_difference_as_percent_of_the_mean_size": 16.7, "mean_absolute_difference_in_changes_between_members_as_percent_of_their_mean_size": 20.0}, "optB88-vdW against rev-vdW-DF2": {"on_each_member's_sign": {"agree": 3, "disagree": 0}, "on_each_pair's_order": {"agree": 2, "disagree": 0, "too_close_to_tell": 1}, "mean_difference": -16.7, "mean_absolute_difference_as_percent_of_the_mean_size": 8.3, "mean_absolute_difference_in_changes_between_members_as_percent_of_their_mean_size": 20.0}, "RPBE against rev-vdW-DF2": {"on_each_member's_sign": {"agree": 0, "disagree": 0, "too_close_to_tell": 3}, "on_each_pair's_order": {"agree": 0, "disagree": 0, "too_close_to_tell": 3}, "mean_difference": -200.0, "mean_absolute_difference_as_percent_of_the_mean_size": 100.0, "mean_absolute_difference_in_changes_between_members_as_percent_of_their_mean_size": 100.0}}}]}